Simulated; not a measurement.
{"material": "Fm-3m NiO(100) on Fm-3m PbS(100)", "family": "junctions of semiconductors and insulators", "design": {"substrate": "PbS", "film": "NiO", "fit": 1}, "method": "One abrupt interface between two stoichiometric slabs in vacuum, at 0 K, with the film strained to the substrate. Indices are on the axes of each space group's standard setting. Each crystal was relaxed beforehand in r²SCAN+rVV10 in VASP. The learned potential PET-MAD ranked its faces and endings, and with D3 chose the arrangement, and but for magnetic metals and some other magnets set the film's thinning and inner displacements and each slab's far face, which DFT holds as they are. r²SCAN+rVV10 in our DFT code (PAW, 480 eV, dipole correction) relaxed up to 6 Å on each side of the interface, and the same atoms of each slab alone, for up to three pairs of endings. The values are those of the pair with the highest work of separation less the cost of its two cuts, which is the potential's less what the bare slabs gain in DFT. Band edges are those of the unstrained bulk crystals in HSE06, plus any spin–orbit shift, lined up by the atoms' potentials in each slab's middle, and followed to the interface along any field there. The spin–orbit shifts of PbS are HSE06's own, on that build. They're how far the whole zone's edges move, against the mean potential, when the coupling is turned on.", "check_against_measurements": {"summary": "The valence offsets were compared with published measurements on 103 pairs, whatever face was measured, and the conduction offsets on 40, many of them derived from measured gaps. They were 0.91 and 0.93 eV off (root mean square). Half of the valence offsets were within 0.38 eV, but 19 missed by over 1 eV, and the worst by 3.9 eV. Sorted afterwards, those with a face that is said to be made neutral by a partly filled plane, or with a warning of a field, did no better than predicting no change, and those with a gap of over 6 eV were about 1.2 eV off. The work and the dipole are unchecked. About a fifth of the library was added after this comparison: most of its magnets, ordered alloys and semimetals, every crystal of over 24 atoms, and those with Pr, Nd or a noble gas.", "properties": {"valence offset": {"bar": "missed, with a mean error in a change of 0.92 eV, against a bar of 0.35 and 1.76 for predicting no change", "least_change_taken_as_resolved": "0.95 eV"}, "conduction offset": {"bar": "missed, with a mean error in a change of 0.70 eV, against a bar of 0.35 and 1.42 for predicting no change", "least_change_taken_as_resolved": "0.95 eV"}}}, "known_limit": "Our DFT code often warns that a k-mesh, which is shifted off Γ, lacks the crystal's symmetry. For 107 bulk crystals with that warning, the HSE06 gaps were within 0.1 eV of VASP's. Its effect on the slabs is untested.", "warnings": ["HSE06 can miss a magnet's gap by over 1 eV. It makes those of iron(III)'s and chromium(III)'s oxides too wide, and those of manganese(II)'s compounds too narrow.", "Nothing tests how far the two crystals would react in time, or whether this interface could be grown. Other faces, endings or oxygen contents can give very different values."], "caution": "Some of these results are doubtful; see the notes after them.", "substrate": {"formula": "PbS", "space_group": "Fm-3m", "lattice_lengths_A": [5.944, 5.944, 5.944], "face": "(100)", "cells_in_the_ending": 1, "outer_planes_before_relaxing": "PbS, PbS at 3.0 Å", "on_the_relaxed_bare_face": "each element's outermost atom lies at a depth of 0.0 Å for Pb and 0.0 Å for S", "hse06_gap_eV": 0.3, "r2scan_rvv10_gap_without_spin_orbit_coupling_eV": 0.59, "spin_orbit_coupling_included": true, "bare_ionisation_energy_eV": 4.41, "bare_electron_affinity_eV": 4.1}, "film": {"formula": "NiO", "space_group": "Fm-3m", "lattice_lengths_A": [4.149, 4.149, 4.149], "face": "(100)", "cells_in_the_ending": 1, "outer_planes_before_relaxing": "Ni₂O₂, Ni₂O₂ at 2.1 Å", "on_the_relaxed_bare_face": "each element's outermost atom lies at a depth of 0.0 Å for O and 0.0 Å for Ni", "space_group_note": "The group is that without the spins. The cell was relaxed in a magnetic order of lower symmetry.", "note": "The lattice lengths are the unstrained crystal's, and the bare levels the strained film's.", "hse06_gap_eV": 4.62, "r2scan_rvv10_gap_without_spin_orbit_coupling_eV": 2.4, "spin_orbit_coupling_included": false, "bare_ionisation_energy_eV": 6.08, "bare_electron_affinity_eV": 1.46}, "fit": "2 cells of NiO(100) on 2 of PbS(100), with [011] along [001], in 35.3 Å² and 104 atoms; the film is strained by +1.4% and +1.2% in the plane and −0.4% along its normal", "values": {"valence_offset_eV": -0.95, "conduction_offset_eV": 3.37, "work_of_separation_J_per_m2": 0.94, "shortest_distance_across_A": 2.67, "interface_dipole_eV": 0.73, "alignment": "straddling (type I), with the lower conduction edge in PbS and the higher valence edge in PbS"}, "standard_errors": {}, "definitions": {"valence_offset_eV": "The film's valence edge less the substrate's.", "conduction_offset_eV": "The film's conduction edge less the substrate's.", "work_of_separation_J_per_m2": "The energy to part the interface into two relaxed slabs, with the film still strained.", "shortest_distance_across_A": "The shortest distance between an atom of the substrate and one of the film.", "interface_dipole_eV": "How far joining raises the film's levels against the substrate's, from where a common vacuum level puts them."}, "search": ["the learned potential PET-MAD, with D3's dispersion, relaxed 32 placings, and has a work of separation of 0.64 J/m² for this one", "PbS ends, before relaxing and in one cell of its face, in PbS, PbS at 3.0 Å", "NiO ends, before relaxing and in one cell of its face, in Ni₂O₂, Ni₂O₂ at 2.1 Å", "the potential has no spin, and was given Mg in place of Ni"], "other_endings": [], "bonding": "shortest distance across 2.67 Å (Ni–S, the film's atom first); contacts within 1.17 times their covalent radii and 0.7 Å of both atoms' shortest: Ni–S 5.7 per nm² at 2.67 Å, Ni–Pb 5.7 per nm² at 2.79 Å", "magnetism": ["bulk NiO is antiferromagnetic, with 1.6 µB on Ni, which came lowest from 3 collinear starts in VASP's r²SCAN before it was relaxed, by 170 meV for each magnetic atom; longer and non-collinear orders weren't tried, and the real crystal's may differ", "in our DFT code's spheres, which differ from VASP's, its magnetic atoms nearest the interface have 1.5 to 1.6 µB on Ni, against 1.6 µB on Ni at the bare face; inside the slab they have 1.6 µB on Ni", "NiO's cells are counted as magnetic ones, and its slab's moments needn't cancel", "with spins started as in the bulk, the joined cell has 0.0 µB, and its parts 0.0"], "moments_of_the_structures_atoms_bohr_magnetons": [0.0, -0.0, 0.0, 0.0, 0.0, 0.0, 0.0, 0.0, 0.0, 0.0, 0.0, 0.0, 0.01, 0.02, 0.01, 0.02, -0.0, 0.0, -0.0, -0.0, -0.0, -0.0, -0.0, -0.0, -0.0, -0.0, -0.0, -0.0, -0.01, -0.02, -0.01, -0.02, 1.58, 0.06, -1.58, -0.06, 1.58, -0.03, -1.58, 0.03, 1.57, 0.0, -1.57, -0.0, 1.57, -0.0, -1.57, 0.0, 1.57, -0.0, -1.57, 0.0, 1.57, 0.0, -1.57, -0.0, 1.56, -0.0, -1.57, 0.0, 1.57, 0.01, -1.56, -0.05, 1.58, -0.05, -1.48, 0.05, 1.58, 0.06, -1.58, -0.06, 1.58, -0.03, -1.58, 0.03, 1.57, 0.0, -1.57, -0.0, 1.57, -0.0, -1.57, 0.0, 1.57, -0.0, -1.57, 0.0, 1.57, -0.0, -1.57, -0.0, 1.57, -0.0, -1.56, 0.0, 1.56, 0.05, -1.57, -0.01, 1.48, -0.05, -1.58, 0.05], "structure": {"cell_A": [[4.203, 4.203, 0.0], [-4.203, 4.203, 0.0], [0.0, 0.0, 53.76]], "symbols": "Pb S Pb S Pb S Pb S Pb S Pb S Pb S Pb S Pb S Pb S Pb S Pb S Pb S Pb S Pb S Pb S Ni O Ni O Ni O Ni O Ni O Ni O Ni O Ni O Ni O Ni O Ni O Ni O Ni O Ni O Ni O Ni O Ni O Ni O Ni O Ni O Ni O Ni O Ni O Ni O Ni O Ni O Ni O Ni O Ni O Ni O Ni O Ni O Ni O Ni O Ni O Ni O", "substrate_atoms": 32, "positions_from_the_learned_potential_A": [[-2.1, 6.31, 6.68], [0.01, 0.01, 6.73], [-4.2, 4.2, 9.51], [-2.1, 6.3, 9.46], [2.1, 2.1, 12.61], [0.0, 0.0, 12.61], [0.0, 0.0, 15.59], [2.1, 2.1, 15.59], [2.1, 2.1, 18.56], [0.0, 0.0, 18.56], [0.0, 0.0, 21.53], [-2.1, 6.3, 21.53], [-2.09, 6.29, 24.58], [-4.18, 4.19, 24.68], [0.0, 8.29, 27.41], [2.13, 2.18, 27.41], [-2.1, 2.1, 6.68], [0.01, 4.21, 6.73], [0.0, 4.2, 9.51], [-2.1, 2.1, 9.46], [-2.1, 2.1, 12.61], [0.0, 4.2, 12.61], [-0.0, 4.2, 15.59], [-2.1, 2.1, 15.59], [2.1, 6.3, 18.56], [-0.0, 4.2, 18.56], [-0.0, 4.2, 21.53], [-2.1, 2.1, 21.53], [2.11, 6.29, 24.58], [0.02, 4.2, 24.68], [0.0, 4.08, 27.42], [-2.07, 2.17, 27.42], [2.16, 2.32, 47.06], [-2.05, 4.42, 47.07], [0.06, 4.42, 47.06], [0.05, 2.32, 47.08], [-2.05, 4.42, 44.98], [0.05, 4.42, 44.96], [0.05, 2.32, 44.98], [2.16, 2.32, 44.96], [0.06, 4.42, 42.89], [0.05, 2.32, 42.87], [2.16, 2.32, 42.89], [-2.05, 4.42, 42.87], [0.06, 2.32, 40.79], [2.16, 2.32, 40.79], [-2.05, 4.43, 40.79], [0.06, 4.43, 40.79], [2.16, 2.32, 38.73], [-2.04, 4.42, 38.73], [0.06, 4.42, 38.73], [0.06, 2.32, 38.73], [-2.04, 4.42, 36.66], [0.06, 4.42, 36.66], [0.06, 2.32, 36.66], [2.16, 2.32, 36.66], [0.06, 4.42, 34.57], [0.06, 2.32, 34.59], [2.16, 2.31, 34.56], [-2.04, 4.42, 34.59], [0.06, 2.32, 32.47], [2.16, 2.31, 32.5], [-2.04, 4.42, 32.47], [0.06, 4.42, 32.51], [2.16, 2.31, 30.26], [-2.04, 4.41, 30.4], [0.06, 4.43, 30.47], [0.06, 2.32, 30.39], [0.06, 0.22, 47.06], [0.05, 6.52, 47.07], [-2.05, 2.32, 47.06], [2.16, 4.42, 47.08], [0.05, 6.53, 44.98], [-2.05, 2.32, 44.96], [2.16, 4.42, 44.98], [0.05, 0.22, 44.96], [-2.05, 2.32, 42.89], [2.16, 4.42, 42.87], [0.06, 0.22, 42.89], [0.05, 6.53, 42.87], [2.16, 4.43, 40.79], [0.06, 0.22, 40.79], [0.06, 6.53, 40.79], [-2.05, 2.32, 40.79], [0.06, 0.22, 38.73], [0.06, 6.52, 38.73], [-2.04, 2.32, 38.73], [2.16, 4.42, 38.73], [0.06, 6.52, 36.66], [-2.04, 2.32, 36.66], [2.16, 4.42, 36.66], [0.06, 0.22, 36.66], [-2.04, 2.32, 34.56], [2.16, 4.42, 34.59], [0.06, 0.22, 34.57], [0.06, 6.52, 34.59], [2.16, 4.42, 32.47], [0.06, 0.22, 32.51], [0.06, 6.52, 32.47], [-2.04, 2.31, 32.5], [0.06, 0.22, 30.47], [0.06, 6.52, 30.39], [-2.04, 2.31, 30.26], [2.16, 4.41, 30.39]], "relaxed_positions_A": [[-2.1, 6.31, 6.68], [0.01, 0.01, 6.73], [-4.2, 4.2, 9.51], [-2.1, 6.3, 9.46], [2.1, 2.1, 12.61], [0.0, 0.0, 12.61], [0.0, 0.0, 15.59], [2.1, 2.1, 15.59], [2.1, 2.1, 18.56], [0.0, 0.0, 18.56], [0.0, 0.0, 21.53], [-2.1, 6.3, 21.53], [-2.09, 6.29, 24.7], [-4.18, 4.21, 24.75], [-0.0, 8.26, 27.61], [2.13, 2.17, 27.54], [-2.1, 2.1, 6.68], [0.01, 4.21, 6.73], [0.0, 4.2, 9.51], [-2.1, 2.1, 9.46], [-2.1, 2.1, 12.61], [0.0, 4.2, 12.61], [0.0, 4.2, 15.59], [-2.1, 2.1, 15.59], [2.1, 6.3, 18.56], [0.0, 4.2, 18.56], [0.0, 4.2, 21.53], [-2.1, 2.1, 21.53], [2.12, 6.29, 24.7], [0.02, 4.21, 24.75], [0.0, 4.05, 27.61], [-2.07, 2.17, 27.54], [2.14, 2.33, 46.88], [-2.06, 4.43, 46.89], [0.04, 4.43, 46.88], [0.04, 2.33, 46.9], [-2.06, 4.43, 44.8], [0.04, 4.43, 44.78], [0.04, 2.33, 44.8], [2.14, 2.33, 44.78], [0.04, 4.44, 42.71], [0.04, 2.33, 42.69], [2.14, 2.33, 42.71], [-2.06, 4.44, 42.69], [0.04, 2.33, 40.61], [2.14, 2.33, 40.61], [-2.06, 4.44, 40.61], [0.04, 4.44, 40.61], [2.15, 2.33, 38.55], [-2.06, 4.43, 38.55], [0.04, 4.43, 38.55], [0.04, 2.33, 38.55], [-2.05, 4.43, 36.48], [0.05, 4.43, 36.48], [0.05, 2.33, 36.48], [2.15, 2.33, 36.48], [0.05, 4.42, 34.43], [0.05, 2.32, 34.43], [2.16, 2.32, 34.41], [-2.05, 4.42, 34.43], [0.06, 2.32, 32.35], [2.16, 2.31, 32.34], [-2.04, 4.41, 32.35], [0.06, 4.42, 32.38], [2.16, 2.3, 30.21], [-2.04, 4.4, 30.33], [0.07, 4.42, 30.38], [0.06, 2.32, 30.32], [0.04, 0.23, 46.88], [0.04, 6.54, 46.89], [-2.06, 2.33, 46.88], [2.14, 4.43, 46.9], [0.04, 6.54, 44.8], [-2.06, 2.33, 44.78], [2.14, 4.43, 44.8], [0.04, 0.23, 44.78], [-2.06, 2.33, 42.71], [2.14, 4.43, 42.69], [0.04, 0.23, 42.71], [0.04, 6.54, 42.69], [2.14, 4.44, 40.61], [0.04, 0.23, 40.61], [0.04, 6.54, 40.61], [-2.06, 2.33, 40.61], [0.04, 0.23, 38.55], [0.04, 6.53, 38.55], [-2.06, 2.33, 38.55], [2.15, 4.43, 38.55], [0.05, 6.53, 36.48], [-2.05, 2.33, 36.48], [2.15, 4.43, 36.48], [0.05, 0.23, 36.48], [-2.05, 2.32, 34.41], [2.16, 4.42, 34.43], [0.05, 0.22, 34.43], [0.05, 6.53, 34.43], [2.16, 4.41, 32.35], [0.06, 0.22, 32.38], [0.06, 6.52, 32.35], [-2.04, 2.31, 32.34], [0.07, 0.22, 30.38], [0.06, 6.52, 30.32], [-2.04, 2.3, 30.21], [2.17, 4.4, 30.33]], "largest_force_eV_per_A": 0.061}, "notes_on_the_results": {"warnings": ["Spin–orbit coupling may close or invert PbS's gap, so its edges may be out by a few tenths of an eV.", "The comparison with measurements had no search of the whole zone, and took every spin–orbit shift from r²SCAN, so it doesn't test how the edges of PbS are found here."]}, "run_times": ["structure search with the learned potential PET-MAD and D3 (104 atoms): 127 s on 16 vCPUs (AMD EPYC).", "r²SCAN+rVV10 potentials and edges of a bulk crystal in our DFT code, 2 runs (2 to 4 atoms): 5 to 7 s each on 16 vCPUs (AMD EPYC).", "HSE06 band edges of a bulk crystal in our DFT code, 2 runs (2 to 4 atoms): 8 to 9 s each on 16 vCPUs (AMD EPYC).", "r²SCAN+rVV10 relaxation of a slab in our DFT code, 3 runs (32 to 104 atoms): 35 to 2,034 s each on 16 vCPUs (AMD EPYC).", "r²SCAN+rVV10 single point of a slab in our DFT code, 3 runs (32 to 104 atoms): 26 to 303 s each on 16 vCPUs (AMD EPYC).", "HSE06 band edges of PbS, at listed points and over the zone, in our DFT code (2 atoms): 9 s on 16 vCPUs (AMD EPYC).", "HSE06 band edges of PbS over the zone, without and with spin–orbit coupling, each started from r²SCAN, in our DFT code (2 atoms): 54 s on 16 vCPUs (Intel Xeon).", "HSE06 band edges of NiO, at listed points and over the zone, in our DFT code (4 atoms): 10 s on 16 vCPUs (AMD EPYC)."]}